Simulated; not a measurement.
{"material": "C2/c Ta₂O₅(110) on I4/mmm BaO₂(001)", "family": "junctions of semiconductors and insulators", "design": {"substrate": "BaO2", "film": "Ta2O5", "fit": 1}, "method": "One abrupt interface between two stoichiometric slabs in vacuum, at 0 K, with the film strained to the substrate. Indices are on the axes of each space group's standard setting. Each crystal was relaxed beforehand in r²SCAN+rVV10 in VASP. The learned potential PET-MAD ranked its faces and endings, and with D3 chose the arrangement, and but for magnetic metals and some other magnets set the film's thinning and inner displacements and each slab's far face, which DFT holds as they are. r²SCAN+rVV10 in our DFT code (PAW, 480 eV, dipole correction) relaxed up to 6 Å on each side of the interface, and the same atoms of each slab alone, for up to three pairs of endings. The values are those of the pair with the highest work of separation less the cost of its two cuts, which is the potential's less what the bare slabs gain in DFT. Band edges are those of the unstrained bulk crystals in HSE06, plus any spin–orbit shift from r²SCAN in VASP, lined up by the atoms' potentials in each slab's middle, and followed to the interface along any field there.", "check_against_measurements": {"summary": "The valence offsets were compared with published measurements on 103 pairs, whatever face was measured, and the conduction offsets on 40, many of them derived from measured gaps. They were 0.91 and 0.93 eV off (root mean square). Half of the valence offsets were within 0.38 eV, but 19 missed by over 1 eV, and the worst by 3.9 eV. Sorted afterwards, those with a face that is said to be made neutral by a partly filled plane, or with a warning of a field, did no better than predicting no change, and those with a gap of over 6 eV were about 1.2 eV off. The work and the dipole are unchecked. About a fifth of the library was added after this comparison: most of its magnets, ordered alloys and semimetals, every crystal of over 24 atoms, and those with Pr, Nd or a noble gas.", "properties": {"valence offset": {"bar": "missed, with a mean error in a change of 0.92 eV, against a bar of 0.35 and 1.76 for predicting no change", "least_change_taken_as_resolved": "0.95 eV"}, "conduction offset": {"bar": "missed, with a mean error in a change of 0.70 eV, against a bar of 0.35 and 1.42 for predicting no change", "least_change_taken_as_resolved": "0.95 eV"}}}, "known_limit": "Our DFT code often warns that a k-mesh, which is shifted off Γ, lacks the crystal's symmetry. For 107 bulk crystals with that warning, the HSE06 gaps were within 0.1 eV of VASP's. Its effect on the slabs is untested.", "warnings": ["This is the B form of Ta₂O₅, which is made under pressure, and not the form of usual films.", "Nothing tests how far the two crystals would react in time, or whether this interface could be grown. Other faces, endings or oxygen contents can give very different values."], "substrate": {"formula": "BaO2", "space_group": "I4/mmm", "lattice_lengths_A": [3.79, 3.79, 6.813], "face": "(001)", "cells_in_the_ending": 1, "outer_planes_before_relaxing": "O, Ba at 0.7 Å, O at 1.5 Å", "on_the_relaxed_bare_face": "each element's outermost atom lies at a depth of 0.0 Å for O and 0.8 Å for Ba", "hse06_gap_eV": 3.86, "r2scan_rvv10_gap_without_spin_orbit_coupling_eV": 2.68, "spin_orbit_coupling_included": true, "bare_ionisation_energy_eV": 5.54, "bare_electron_affinity_eV": 1.68}, "film": {"formula": "Ta2O5", "space_group": "C2/c", "lattice_lengths_A": [12.798, 4.838, 5.511], "face": "(110)", "cells_in_the_ending": 1, "outer_planes_before_relaxing": "TaO₂, O₂ at 1.0 Å, TaO at 1.4 Å, TaO at 2.2 Å", "on_the_relaxed_bare_face": "each element's outermost atom lies at a depth of 0.0 Å for O and 0.6 Å for Ta", "note": "The lattice lengths are the unstrained crystal's, and the bare levels the strained film's.", "hse06_gap_eV": 4.69, "r2scan_rvv10_gap_without_spin_orbit_coupling_eV": 3.68, "spin_orbit_coupling_included": true, "bare_ionisation_energy_eV": 7.53, "bare_electron_affinity_eV": 2.85}, "fit": "2 cells of Ta₂O₅(110) on 5 of BaO₂(001), with [001] along [110], in 71.8 Å² and 202 atoms; the film is strained by +1.3% and −3.3% in the plane and +1.4% along its normal", "values": {"valence_offset_eV": -0.45, "conduction_offset_eV": 0.38, "work_of_separation_J_per_m2": 0.94, "shortest_distance_across_A": 2.06, "interface_dipole_eV": 1.54, "alignment": "straddling (type I), with the lower conduction edge in BaO₂ and the higher valence edge in BaO₂"}, "standard_errors": {}, "definitions": {"valence_offset_eV": "The film's valence edge less the substrate's.", "conduction_offset_eV": "The film's conduction edge less the substrate's.", "work_of_separation_J_per_m2": "The energy to part the interface into two relaxed slabs, with the film still strained.", "shortest_distance_across_A": "The shortest distance between an atom of the substrate and one of the film.", "interface_dipole_eV": "How far joining raises the film's levels against the substrate's, from where a common vacuum level puts them."}, "search": ["the learned potential PET-MAD, with D3's dispersion, relaxed 32 placings, and has a work of separation of 0.84 J/m² for this one", "BaO₂ ends, before relaxing and in one cell of its face, in O, Ba at 0.7 Å, O at 1.5 Å", "Ta₂O₅ ends, before relaxing and in one cell of its face, in TaO₂, O₂ at 1.0 Å, TaO at 1.4 Å, TaO at 2.2 Å"], "other_endings": [], "bonding": "shortest distance across 2.06 Å (Ta–O, the film's atom first); contacts within 1.17 times their covalent radii and 0.7 Å of both atoms' shortest: Ta–O 2.8 per nm² at 2.06–2.08 Å, O–Ba 5.6 per nm² at 2.71–2.84 Å", "structure": {"cell_A": [[3.79, 3.79, 0.0], [-11.371, 7.581, 0.0], [0.0, 0.0, 51.2]], "symbols": "O Ba O O Ba O O Ba O O Ba O O Ba O O Ba O O Ba O O Ba O O Ba O O Ba O O Ba O O Ba O O Ba O O Ba O O Ba O O Ba O O Ba O O Ba O O Ba O O Ba O O Ba O O Ba O O Ba O O Ba O O Ba O O Ba O O Ba O O Ba O O Ba O O Ba O O Ta O O O Ta O O Ta O O O Ta O O Ta O O O Ta O O Ta O O O Ta O O Ta O O O Ta O O Ta O O O Ta O O Ta O O O Ta O O Ta O O O Ta O O Ta O O O Ta O O Ta O O O Ta O O Ta O O O Ta O O Ta O O O Ta O O Ta O O O Ta O O Ta O O O Ta O O Ta O O O Ta O O Ta O O O Ta O", "substrate_atoms": 90, "positions_from_the_learned_potential_A": [[-7.58, 7.57, 6.66], [-5.69, 9.46, 7.42], [-7.59, 7.57, 8.15], [-5.69, 9.48, 10.06], [-7.58, 7.57, 10.8], [-5.69, 9.48, 11.54], [-7.58, 7.58, 13.45], [-5.69, 9.48, 14.2], [-7.58, 7.58, 14.94], [-5.69, 9.48, 16.86], [-7.58, 7.58, 17.6], [-5.69, 9.48, 18.35], [-7.58, 7.58, 20.27], [-5.68, 9.45, 20.99], [-7.6, 7.57, 21.75], [-5.61, 9.26, 24.11], [-7.64, 7.51, 24.49], [-6.32, 9.79, 25.27], [-3.79, 3.78, 6.66], [-1.9, 5.67, 7.42], [-3.8, 3.78, 8.15], [-1.9, 5.69, 10.06], [-3.79, 3.78, 10.8], [-1.9, 5.69, 11.54], [-3.79, 3.79, 13.45], [-1.9, 5.69, 14.2], [-3.79, 3.79, 14.94], [-1.9, 5.69, 16.86], [-3.79, 3.79, 17.6], [-1.9, 5.69, 18.35], [-3.79, 3.79, 20.27], [-1.88, 5.69, 20.97], [-3.79, 3.82, 21.75], [-1.68, 5.79, 24.11], [-3.7, 3.95, 24.38], [-1.58, 5.29, 25.49], [-3.79, 7.57, 6.66], [-5.69, 5.67, 7.42], [-3.8, 7.57, 8.15], [-5.69, 5.69, 10.06], [-3.79, 7.57, 10.8], [-5.69, 5.69, 11.54], [-3.79, 7.58, 13.45], [-5.69, 5.69, 14.2], [-3.79, 7.58, 14.94], [-5.69, 5.69, 16.86], [-3.79, 7.58, 17.6], [-5.69, 5.69, 18.35], [-3.79, 7.58, 20.27], [-5.69, 5.69, 21.05], [-3.77, 7.57, 21.76], [-5.66, 5.71, 23.62], [-3.7, 7.55, 24.76], [-5.66, 5.73, 25.11], [-7.58, 11.36, 6.66], [-9.48, 9.46, 7.42], [-7.59, 11.36, 8.15], [1.89, 1.9, 10.06], [-7.58, 11.36, 10.8], [1.9, 1.9, 11.54], [3.79, 3.79, 13.45], [1.9, 1.9, 14.2], [0.0, 0.0, 14.94], [1.9, 1.9, 16.86], [0.0, 0.0, 17.6], [1.9, 1.9, 18.35], [3.79, 3.79, 20.27], [-9.49, 9.46, 20.99], [-7.58, 11.34, 21.74], [-9.47, 9.34, 23.55], [3.53, 3.96, 24.29], [-9.52, 9.34, 25.03], [-0.0, 3.78, 6.66], [-1.9, 1.88, 7.42], [-0.01, 3.78, 8.15], [-1.9, 1.9, 10.06], [-0.0, 3.78, 10.8], [-1.9, 1.9, 11.54], [-0.0, 3.79, 13.45], [-1.9, 1.9, 14.2], [0.0, 3.79, 14.94], [-1.9, 1.9, 16.86], [-0.0, 3.79, 17.6], [-1.9, 1.9, 18.35], [-0.0, 3.79, 20.27], [-1.9, 1.9, 20.98], [-0.01, 3.83, 21.75], [-1.96, 2.1, 23.51], [0.13, 3.65, 24.48], [-2.02, 2.01, 24.99], [-5.14, 4.35, 44.54], [-1.02, 1.52, 43.92], [-2.33, 2.81, 44.41], [-0.62, 5.23, 43.46], [1.7, 3.96, 43.4], [-3.98, 3.38, 43.28], [-0.32, 2.41, 42.5], [-3.32, 4.91, 42.41], [0.17, 4.25, 42.05], [-1.63, 7.06, 41.94], [-2.92, 2.3, 41.61], [-1.29, 4.43, 40.84], [-2.77, 6.03, 40.86], [1.49, 3.42, 40.81], [-0.72, 1.75, 39.83], [-2.25, 2.88, 39.82], [-3.68, 4.46, 39.77], [-1.98, 6.53, 39.04], [0.47, 5.57, 38.81], [0.42, 0.95, 38.55], [-1.59, 3.82, 38.28], [1.03, 2.52, 37.8], [-0.98, 5.4, 37.53], [-1.03, 0.78, 37.26], [-4.27, 3.61, 37.03], [-2.56, 5.7, 36.34], [1.68, 3.49, 36.21], [0.17, 4.64, 36.2], [-1.95, 2.99, 35.3], [-3.46, 4.14, 35.29], [0.78, 1.93, 35.16], [2.5, 4.03, 34.47], [-4.54, 3.06, 34.24], [-0.8, 2.24, 33.98], [-2.8, 5.11, 33.7], [-0.19, 3.81, 33.22], [-2.19, 6.69, 32.96], [-2.24, 2.07, 32.69], [0.2, 1.11, 32.46], [1.89, 3.17, 31.74], [0.47, 4.76, 31.68], [-1.06, 5.88, 31.66], [-3.23, 4.18, 30.63], [1.01, 1.59, 30.65], [-0.5, 3.21, 30.59], [1.12, 5.29, 29.87], [-0.15, 0.53, 29.64], [-1.97, 3.3, 29.37], [1.58, 2.63, 29.09], [-1.55, 5.13, 28.79], [2.27, 4.17, 28.25], [-3.49, 3.44, 27.84], [-1.14, 2.31, 27.99], [0.61, 4.55, 27.13], [-0.78, 5.88, 27.32], [-2.32, 7.21, 27.04], [0.55, 0.56, 44.54], [-6.71, 5.31, 43.92], [-8.02, 6.6, 44.41], [-6.3, 9.02, 43.46], [-3.98, 7.75, 43.4], [-9.66, 7.17, 43.28], [-6.01, 6.2, 42.5], [-9.0, 8.7, 42.41], [-5.52, 8.04, 42.05], [-7.31, 10.85, 41.94], [-8.6, 6.09, 41.61], [-6.98, 8.22, 40.84], [-8.46, 9.82, 40.86], [-4.2, 7.21, 40.81], [-6.41, 5.54, 39.83], [-7.94, 6.67, 39.82], [-9.37, 8.25, 39.77], [-7.66, 10.32, 39.04], [-5.22, 9.36, 38.81], [-5.27, 4.74, 38.55], [-7.28, 7.61, 38.28], [-4.66, 6.31, 37.8], [-6.66, 9.19, 37.53], [-6.71, 4.57, 37.26], [-9.96, 7.4, 37.03], [-8.24, 9.49, 36.34], [-4.01, 7.28, 36.21], [-5.52, 8.43, 36.2], [-7.63, 6.78, 35.3], [-9.14, 7.93, 35.29], [-4.91, 5.72, 35.16], [-3.19, 7.82, 34.47], [-10.22, 6.86, 34.24], [-6.48, 6.03, 33.98], [-8.49, 8.9, 33.7], [-5.87, 7.6, 33.22], [-7.88, 10.48, 32.96], [-7.93, 5.86, 32.69], [-5.48, 4.9, 32.46], [-3.78, 6.98, 31.76], [-5.22, 8.57, 31.67], [-6.75, 9.69, 31.65], [-8.91, 8.01, 30.62], [-4.62, 5.4, 30.69], [-6.15, 7.02, 30.65], [-4.52, 9.15, 29.9], [-5.8, 4.32, 29.71], [-7.57, 7.21, 29.4], [-4.1, 6.46, 29.14], [-7.05, 8.96, 28.76], [-3.39, 8.03, 28.38], [-9.03, 7.39, 27.88], [-6.75, 6.17, 28.06], [-4.91, 8.47, 27.06], [-6.27, 9.82, 27.32], [-7.94, 10.92, 26.98]], "relaxed_positions_A": [[-7.58, 7.57, 6.66], [-5.69, 9.46, 7.42], [-7.59, 7.57, 8.15], [-5.69, 9.48, 10.06], [-7.58, 7.57, 10.8], [-5.69, 9.48, 11.54], [-7.58, 7.58, 13.45], [-5.69, 9.48, 14.2], [-7.58, 7.58, 14.94], [-5.69, 9.48, 16.86], [-7.58, 7.58, 17.6], [-5.69, 9.48, 18.35], [-7.58, 7.58, 20.27], [-5.69, 9.45, 21.0], [-7.6, 7.57, 21.75], [-5.61, 9.26, 24.1], [-7.64, 7.51, 24.48], [-6.33, 9.79, 25.25], [-3.79, 3.78, 6.66], [-1.9, 5.67, 7.42], [-3.8, 3.78, 8.15], [-1.9, 5.69, 10.06], [-3.79, 3.78, 10.8], [-1.9, 5.69, 11.54], [-3.79, 3.79, 13.45], [-1.9, 5.69, 14.2], [-3.79, 3.79, 14.94], [-1.9, 5.69, 16.86], [-3.79, 3.79, 17.6], [-1.9, 5.69, 18.35], [-3.79, 3.79, 20.27], [-1.88, 5.69, 20.98], [-3.8, 3.83, 21.75], [-1.67, 5.78, 24.11], [-3.7, 3.96, 24.39], [-1.56, 5.27, 25.49], [-3.79, 7.57, 6.66], [-5.69, 5.67, 7.42], [-3.8, 7.57, 8.15], [-5.69, 5.69, 10.06], [-3.79, 7.57, 10.8], [-5.69, 5.69, 11.54], [-3.79, 7.58, 13.45], [-5.69, 5.69, 14.2], [-3.79, 7.58, 14.94], [-5.69, 5.69, 16.86], [-3.79, 7.58, 17.6], [-5.69, 5.69, 18.35], [-3.79, 7.58, 20.27], [-5.69, 5.7, 21.05], [-3.77, 7.57, 21.76], [-5.67, 5.7, 23.63], [-3.71, 7.55, 24.71], [-5.68, 5.74, 25.11], [-7.58, 11.36, 6.66], [-9.48, 9.46, 7.42], [-7.59, 11.36, 8.15], [1.89, 1.9, 10.06], [-7.58, 11.36, 10.8], [1.9, 1.9, 11.54], [3.79, 3.79, 13.45], [1.9, 1.9, 14.2], [0.0, 0.0, 14.94], [1.9, 1.9, 16.86], [0.0, 0.0, 17.6], [1.9, 1.9, 18.35], [3.79, 3.79, 20.27], [-9.49, 9.47, 21.0], [-7.58, 11.33, 21.73], [-9.45, 9.34, 23.56], [3.54, 3.97, 24.29], [-9.51, 9.33, 25.05], [-0.0, 3.78, 6.66], [-1.9, 1.88, 7.42], [-0.01, 3.78, 8.15], [-1.9, 1.9, 10.06], [-0.0, 3.78, 10.8], [-1.9, 1.9, 11.54], [0.0, 3.79, 13.45], [-1.9, 1.9, 14.2], [0.0, 3.79, 14.94], [-1.9, 1.9, 16.86], [0.0, 3.79, 17.6], [-1.9, 1.9, 18.35], [0.0, 3.79, 20.27], [-1.9, 1.91, 20.98], [0.0, 3.83, 21.74], [-1.96, 2.11, 23.53], [0.15, 3.66, 24.47], [-2.02, 2.01, 25.0], [-5.14, 4.34, 44.53], [-1.02, 1.51, 43.91], [-2.33, 2.8, 44.41], [-0.62, 5.22, 43.46], [1.7, 3.95, 43.4], [-3.98, 3.37, 43.28], [-0.32, 2.4, 42.5], [-3.32, 4.9, 42.41], [0.17, 4.24, 42.04], [-1.63, 7.05, 41.93], [-2.92, 2.29, 41.6], [-1.29, 4.42, 40.83], [-2.77, 6.02, 40.86], [1.49, 3.41, 40.8], [-0.72, 1.74, 39.82], [-2.25, 2.87, 39.81], [-3.68, 4.45, 39.76], [-1.98, 6.52, 39.04], [0.47, 5.56, 38.8], [0.42, 0.94, 38.54], [-1.59, 3.81, 38.27], [1.03, 2.51, 37.79], [-0.98, 5.39, 37.52], [-1.03, 0.77, 37.26], [-4.27, 3.6, 37.02], [-2.56, 5.69, 36.34], [1.68, 3.48, 36.2], [0.17, 4.63, 36.19], [-1.95, 2.98, 35.3], [-3.46, 4.13, 35.29], [0.78, 1.92, 35.15], [2.5, 4.02, 34.47], [-4.54, 3.05, 34.23], [-0.8, 2.23, 33.97], [-2.8, 5.1, 33.7], [-0.19, 3.8, 33.22], [-2.19, 6.68, 32.95], [-2.24, 2.06, 32.68], [0.2, 1.1, 32.45], [1.9, 3.17, 31.74], [0.46, 4.75, 31.66], [-1.07, 5.88, 31.64], [-3.23, 4.17, 30.64], [1.02, 1.59, 30.65], [-0.5, 3.2, 30.59], [1.14, 5.28, 29.87], [-0.14, 0.55, 29.63], [-1.97, 3.3, 29.36], [1.61, 2.63, 29.1], [-1.54, 5.12, 28.79], [2.26, 4.17, 28.24], [-3.49, 3.43, 27.86], [-1.13, 2.32, 27.97], [0.62, 4.55, 27.13], [-0.79, 5.87, 27.32], [-2.32, 7.2, 27.01], [0.55, 0.55, 44.53], [-6.71, 5.3, 43.91], [-8.02, 6.59, 44.41], [-6.3, 9.01, 43.46], [-3.98, 7.74, 43.4], [-9.66, 7.16, 43.28], [-6.01, 6.19, 42.5], [-9.0, 8.69, 42.41], [-5.52, 8.03, 42.04], [-7.31, 10.84, 41.93], [-8.6, 6.08, 41.6], [-6.98, 8.21, 40.83], [-8.46, 9.81, 40.86], [-4.2, 7.2, 40.8], [-6.41, 5.53, 39.82], [-7.94, 6.66, 39.81], [-9.37, 8.24, 39.76], [-7.66, 10.31, 39.04], [-5.22, 9.35, 38.8], [-5.27, 4.73, 38.54], [-7.28, 7.6, 38.27], [-4.66, 6.3, 37.79], [-6.66, 9.18, 37.52], [-6.71, 4.56, 37.26], [-9.95, 7.39, 37.02], [-8.24, 9.48, 36.34], [-4.01, 7.27, 36.2], [-5.52, 8.42, 36.19], [-7.63, 6.77, 35.3], [-9.14, 7.92, 35.29], [-4.91, 5.71, 35.15], [-3.19, 7.81, 34.47], [-10.22, 6.84, 34.23], [-6.48, 6.02, 33.97], [-8.49, 8.89, 33.7], [-5.87, 7.59, 33.22], [-7.88, 10.47, 32.95], [-7.93, 5.85, 32.68], [-5.48, 4.89, 32.45], [-3.78, 6.98, 31.76], [-5.22, 8.56, 31.66], [-6.75, 9.69, 31.63], [-8.9, 8.01, 30.62], [-4.62, 5.39, 30.69], [-6.15, 7.01, 30.64], [-4.51, 9.13, 29.89], [-5.79, 4.34, 29.68], [-7.58, 7.2, 29.39], [-4.08, 6.46, 29.14], [-7.04, 8.94, 28.74], [-3.39, 8.03, 28.35], [-9.05, 7.37, 27.9], [-6.74, 6.17, 28.04], [-4.9, 8.48, 27.04], [-6.28, 9.82, 27.31], [-7.94, 10.93, 26.97]], "largest_force_eV_per_A": 0.02}, "run_times": ["structure search with the learned potential PET-MAD and D3 (202 atoms): 354 s on 16 vCPUs (AMD EPYC).", "r²SCAN+rVV10 potentials and edges of a bulk crystal in our DFT code, 2 runs (3 to 14 atoms): 4 to 9 s each on 16 vCPUs (Intel Xeon).", "HSE06 band edges of a bulk crystal in our DFT code, 2 runs (3 to 14 atoms): 8 to 10 s each on 16 vCPUs (AMD EPYC).", "r²SCAN+rVV10 relaxation of a slab in our DFT code, 3 runs (90 to 202 atoms): 71 to 1,349 s each on 16 vCPUs (AMD EPYC, Intel Xeon).", "r²SCAN+rVV10 single point of a slab in our DFT code, 3 runs (90 to 202 atoms): 21 to 271 s each on 16 vCPUs (AMD EPYC, Intel Xeon)."]}